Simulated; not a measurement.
{"formula": "RbMnP2S7", "space_group": "C2", "property": "orbital make-up of the electronic states", "method": {"name": "r²SCAN+rVV10, with Löwdin's projections of the states", "program": "our DFT code", "known_error": "In our tests on 61 crystals, our DFT code and VASP agreed within 0.05 eV on a centre and 1 point on a share nine times in ten, but another choice of orbitals often changes a share by 10 to 60% of itself, and typically moves a centre by 0.1 eV, or by 0.3 for an early metal's d and 0.7 for a metal's p."}, "notes": ["Our DFT code projects the states on free atoms' orbitals, made orthogonal by Löwdin's method, and our own script averages over energy, so counts and shares are approximate.", "A shell's centre is the mean energy of the middle 80% of its filled states, over all its element's atoms, and its marks are the means around their 10% and 90% points. Its count includes its share of the bonds, so a formally empty shell has one too.", "Energies are from the Fermi level, and states are counted down to −12 eV, or −17 for Rb 4p, P 3p and S 3p. A shell may have gaps between its marks, so its centre is a mean and needn't be a level. Weight in a distant band can pull a mark far out, and the centre too.", "Densities of states are of both spins, and are converged to about 5%, except beside narrow peaks and in dips. Those at the Fermi level are averaged over about 0.1 eV, so beside a steep edge they take in its tail.", "The empty d shell of Rb isn't projected on, though those of Ca, Sr and Ba are. So the other atoms' figures take in part of that weight, and can read up to about a fifth higher than they would beside one of those three.", "The rest of the states lies in shells that aren't named, such as most elements' outer s, or in no orbital, as between the atoms. Most metals' empty p shells aren't projected on, so their neighbours' counts and shares take in part of that weight.", "These states are calculated without spin–orbit coupling, which would split Rb 4p.", "The remaining notes are on the crystal's structure and ground state.", "r²SCAN+rVV10 can give a metal moments that are too large, or that the real one lacks, and can choose the wrong order."], "caution": "The crystal's structure or ground state is in some doubt; see the notes after the results.", "values": {"filled_shells": {"Rb 4p": {"electrons_per_atom": 6.0, "centre_eV": -10.88, "lower_mark_eV": -10.9, "upper_mark_eV": -10.8}, "Mn 3d": {"electrons_per_atom": 5.3, "centre_eV": -3.43, "lower_mark_eV": -5.0, "upper_mark_eV": -1.5}, "P 3p": {"electrons_per_atom": 2.8, "centre_eV": null, "lower_mark_eV": null, "upper_mark_eV": -4.5}, "S 3p": {"electrons_per_atom": 4.6, "centre_eV": -3.25, "lower_mark_eV": -6.7, "upper_mark_eV": -1.3}}, "states_at_the_fermi_level_per_eV_per_atom": 0.096, "mean_states_per_eV_per_atom_in_ranges_from_the_fermi_level": {"−1.5 to 0 eV": 0.33, "−0.3 to 0 eV": 0.13, "0 to 0.3 eV": 0.11, "0 to 1.5 eV": 0.092}, "shares_at_the_fermi_level_percent": {"S 3p": 62, "Mn 3d": 30, "P 3p": 2, "the rest": 6}, "states_at_the_fermi_level_per_eV_per_atom_of_its_element": {"Mn 3d": 0.31, "P 3p": 0.011, "S 3p": 0.094}}, "structure": {"cell": {"a": 8.61, "b": 9.695, "c": 6.347, "beta": 97.43}, "sites": [["Rb", "2a", 0, 0, 0], ["Mn", "2b", 0, 0.3977, 0.5], ["P", "4c", 0.1994, 0.7474, 0.5776], ["S", "2b", 0, 0.8799, 0.5], ["S", "4c", 0.1413, 0.5812, 0.7363], ["S", "4c", 0.158, 0.3728, 0.2246], ["S", "4c", 0.1917, 0.2268, 0.6822]], "relaxed_in": "r²SCAN+rVV10", "starting_structure": "a guess, made by putting other elements into another crystal's structure, and relaxing or resizing it with learned potentials"}, "ground_state": {"method": "r²SCAN+rVV10", "program": "our DFT code", "energy_above_hull_meV_per_atom": 0, "magnetic_order": "ferromagnetic"}, "notes_on_the_results": {"notes": ["Part of P 3p lies far down, among the s bands, which pull its lower mark down to −13.9 eV, and can pull its centre too, which comes out at −8.52 eV, so neither is given as a value.", "Within 1.5 eV of the Fermi level the density of states, per eV and atom and averaged over about 0.1 eV, is highest (1.05) at the lower end of that range. Unaveraged, it is under 0.002, as in a gap or a very light band, from about +0.57 to +1.12 eV.", "The remaining notes are on the crystal's structure and ground state.", "The ground state's bands, in r²SCAN+rVV10, touch or overlap only slightly, and that functional can close a real gap."]}, "run_times": {"this_property": ["Our DFT code, r²SCAN+rVV10 single point with density of states (11 atoms, 6×6×6 k-mesh, 1,100-point k-mesh for the density of states, spin-polarised): 2.2 min on 16 vCPUs (AMD EPYC)."]}}